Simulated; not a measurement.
{"formula": "CsBaP3", "space_group": "C2/m", "property": "effective masses", "method": {"name": "r²SCAN+rVV10 without spin–orbit coupling or phonons, as the bare bands' conductivity masses, averaged over each edge's carriers at 300 K", "program": "The DFT code and BoltzTraP2 26.3.1", "known_error": "We have no test on bands as narrow as its holes', whose masses depend strongly on the functional, and whose real carriers often hop as small polarons, while in our tests the electrons' masses of 12 semiconductors were 8% off HSE06's."}, "notes": ["A carrier's mass is the harmonic mean over directions.", "The distance to the next band is the least at one k-point, among the states within 0.1 eV of the edge.", "Coordinates of k are in the reciprocal axes of the conventional cell."], "caution": "The crystal's structure or ground state is in some doubt; see the notes after the results.", "values": {"electron_mass_mₑ": 1.1, "electron_masses_by_direction_mₑ": {"along b": 0.45, "at 15° from a": 2.6, "at 15° from the normal to the ab plane": 5.8}, "electron_density_of_states_mass_mₑ": 2.1, "effective_density_of_conduction_states_at_300_K_per_cm3": 7.8e+19, "conduction_bottom_at": "Γ", "distance_to_the_next_conduction_band_eV": 0.24, "hole_mass_mₑ": 3.4, "hole_masses_by_direction_mₑ": {"at 18° from c": 1.5, "at 18° from the normal to the bc plane": 7.4, "along b": 14}, "hole_density_of_states_mass_mₑ": 7.2, "effective_density_of_valence_states_at_300_K_per_cm3": 4.8e+20, "valence_top_at": "zone-boundary point k = (1, 0, −0.5)", "distance_to_the_next_valence_band_eV": 1.08}, "structure": {"cell": {"a": 9.476, "b": 8.407, "c": 9.191, "beta": 119.94}, "sites": [["Cs", "4g", 0, 0.2399, 0], ["Ba", "4i", 0.275, 0, 0.4902], ["P", "4i", 0.1769, 0, 0.7701], ["P", "8j", 0.037, 0.218, 0.6366]], "relaxed_in": "r²SCAN+rVV10", "starting_structure": "a guess, made by putting other elements into another crystal's structure, and relaxing or resizing it with learned potentials"}, "ground_state": {"method": "r²SCAN+rVV10", "program": "dft", "energy_above_hull_meV_per_atom": 33, "magnetic_order": "none"}, "notes_on_the_results": {"notes": ["The remaining notes are on the crystal's structure and ground state.", "At its size, the gap in r²SCAN+rVV10 is typically 20 to 40% too narrow, by our tests, and can be under half the real one."]}, "run_times": {"this_property": ["r²SCAN+rVV10 single point with band energies, 5 runs (10 atoms, 75 k-points): from 8 s (bands at 257 k-points) to 18 s (bands at 54 k-points) on 16 vCPUs (Intel Xeon), summing to 59 s.", "r²SCAN+rVV10 single point with band energies (10 atoms, 75 k-points, bands at 2 k-points): 10 s on 4 vCPUs (Intel Xeon).", "BoltzTraP2, band interpolation and Boltzmann transport (10 atoms, 3 bands, 570 irreducible k-points): 4 s on 4 vCPUs (AMD EPYC).", "Together these used 17 vCPU-minutes."]}}